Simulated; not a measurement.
{"material": "Im-3m Mo(110) on F-43m AlSb(110)", "family": "metals on semiconductors and insulators", "design": {"substrate": "AlSb", "film": "Mo", "fit": 1}, "method": "One abrupt interface between two stoichiometric slabs in vacuum, at 0 K, with the film strained to the substrate. Indices are on the axes of each space group's standard setting. Each crystal was relaxed beforehand in r²SCAN+rVV10 in VASP. The learned potential PET-MAD ranked its faces and endings, and with D3 chose the arrangement, and but for magnetic metals and some other magnets set the film's thinning and inner displacements and each slab's far face, which DFT holds as they are. r²SCAN+rVV10 in our DFT code (PAW, 480 eV, dipole correction) relaxed up to 6 Å on each side of the interface, and the same atoms of each slab alone, for up to three pairs of endings. The values are those of the pair with the highest work of separation less the cost of its two cuts, which is the potential's less what the bare slabs gain in DFT. Band edges are those of the unstrained bulk crystals in HSE06, plus any spin–orbit shift from r²SCAN in VASP, lined up by the atoms' potentials in each slab's middle, and followed to the interface along any field there.", "check_against_measurements": {"summary": "The barriers were compared with published measurements on 249 pairs, whatever face was measured and with a pair's two barriers related by its measured gap, and were 0.45 eV off for electrons and 0.53 for holes (root mean square), with the largest misses on wide gaps. Their differences between two substrates under one metal beat predicting none, though for electrons only narrowly without the gaps of over 5 eV, but those between two metals on one substrate didn't: they were 0.44 eV off against 0.38, though 70% of those measured at 0.2 eV or more had the right sign. The works were compared with those of 62 pairs, mostly from liquid drops on ceramics or glass and then raised by 28% (the median by which the solid metals' calculated surface energies exceed their liquids' measured surface tensions), and were 0.76 J/m² too high on average, most of all on nitrides, SiC and diamond, and their differences were worse than predicting none (1.04 against 0.54 J/m²). The dipole is unchecked. Where two metals' barriers were calculated to differ by 0.65 eV or more, the measured difference was typically a third of that, so a ranking of metals is the calculation's, and may not hold in real contacts. The 25 electron barriers that were calculated at 0.6 eV or less, with 1.5 eV or more for holes, were 0.5 eV too low on average. About a fifth of the library was added after this comparison: most of its magnets, ordered alloys and semimetals, every crystal of over 24 atoms, and those with Pr, Nd or a noble gas. Eleven electron barriers with those metals, seven of them Cr's, were then 0.77 eV off, or 0.43 without Cr on BN, which was 2.2 eV too low. Three more were stopped unfinished.", "properties": {"electron barrier": {"bar": "missed, with an error in a change of substrate of 0.63 eV, against a bar of 0.40 and 1.31 for predicting no change", "least_change_taken_as_resolved": "0.65 eV"}, "hole barrier": {"bar": "missed, with an error in a change of substrate of 0.80 eV, against a bar of 0.40 and 1.71 for predicting no change", "least_change_taken_as_resolved": "0.8 eV"}}, "failed": {"a barrier's change between two metals on one substrate": "an error of 0.44 eV, against a bar of 0.40 and 0.38 for predicting no change", "work of separation": "an error in a change of 1.04 J/m², against a bar of 0.45 and 0.54 for predicting no change"}}, "warnings": ["Nothing tests how far the two crystals would react in time, or whether this interface could be grown. Other faces, endings or oxygen contents can give very different values."], "caution": "Some of these results are doubtful; see the notes after them.", "substrate": {"formula": "AlSb", "space_group": "F-43m", "lattice_lengths_A": [6.165, 6.165, 6.165], "face": "(110)", "cells_in_the_ending": 1, "outer_planes_before_relaxing": "AlSb, AlSb at 2.2 Å", "on_the_relaxed_bare_face": "each element's outermost atom lies at a depth of 0.0 Å for Sb and 0.8 Å for Al", "hse06_gap_eV": 1.55, "r2scan_rvv10_gap_without_spin_orbit_coupling_eV": 1.45, "spin_orbit_coupling_included": true, "bare_ionisation_energy_eV": 5.07, "bare_electron_affinity_eV": 3.52}, "film": {"formula": "Mo", "space_group": "Im-3m", "lattice_lengths_A": [3.149, 3.149, 3.149], "face": "(110)", "cells_in_the_ending": 1, "outer_planes_before_relaxing": "Mo, Mo at 2.2 Å", "note": "The lattice lengths are the unstrained crystal's, and the bare levels the strained film's.", "bare_work_function_eV": 4.83}, "fit": "4 cells of Mo(110) on 1 of AlSb(110), with [1-10] along [1-10], in 26.9 Å² and 46 atoms; the film is strained by −2.1% and −2.1% in the plane and +1.5% along its normal", "values": {"electron_barrier_eV": 0.69, "hole_barrier_eV": 0.87, "work_of_separation_J_per_m2": 2.47, "shortest_distance_across_A": 2.58, "interface_dipole_eV": 0.63}, "standard_errors": {}, "definitions": {"electron_barrier_eV": "The substrate's conduction edge less the Fermi level.", "hole_barrier_eV": "The Fermi level less the substrate's valence edge.", "work_of_separation_J_per_m2": "The energy to part the interface into two relaxed slabs, with the film still strained.", "shortest_distance_across_A": "The shortest distance between an atom of the substrate and one of the film.", "interface_dipole_eV": "How far joining raises the film's levels against the substrate's, from where a common vacuum level puts them."}, "search": ["the learned potential PET-MAD, with D3's dispersion, relaxed 32 placings, and has a work of separation of 2.70 J/m² for this one", "AlSb ends, before relaxing and in one cell of its face, in AlSb, AlSb at 2.2 Å"], "other_endings": [], "bonding": "shortest distance across 2.58 Å (Mo–Al, the film's atom first); contacts within 1.17 times their covalent radii and 0.7 Å of both atoms' shortest: Mo–Al 14.9 per nm² at 2.58–3.00 Å, Mo–Sb 14.9 per nm² at 2.73–3.11 Å", "structure": {"cell_A": [[4.359, 0.0, 0.0], [0.0, 6.165, 0.0], [0.0, 0.0, 50.4]], "symbols": "Al Sb Al Sb Al Sb Al Sb Al Sb Al Sb Al Sb Al Sb Al Sb Al Sb Al Sb Mo Mo Mo Mo Mo Mo Mo Mo Mo Mo Mo Mo Mo Mo Mo Mo Mo Mo Mo Mo Mo Mo Mo Mo", "substrate_atoms": 22, "positions_from_the_learned_potential_A": [[4.35, 0.49, 8.27], [2.18, 1.73, 7.46], [2.18, 3.06, 9.79], [0.0, 4.61, 9.92], [4.36, 0.02, 12.08], [2.18, 1.57, 12.04], [2.18, 3.08, 14.24], [0.0, 4.62, 14.24], [0.0, 0.0, 16.42], [2.18, 1.54, 16.42], [2.18, 3.08, 18.6], [0.0, 4.62, 18.6], [0.0, 0.0, 20.78], [2.18, 1.54, 20.78], [2.18, 3.08, 22.96], [0.0, 4.62, 22.96], [4.35, 6.16, 25.12], [2.18, 1.52, 25.12], [2.17, 3.11, 27.22], [4.35, 4.63, 27.31], [4.35, 5.9, 29.67], [2.17, 1.68, 29.49], [4.34, 3.06, 42.94], [4.34, 1.52, 40.76], [4.34, 3.06, 38.5], [4.34, 1.52, 36.25], [4.34, 3.04, 34.02], [4.34, 1.56, 31.65], [2.16, 4.6, 42.94], [2.16, 3.06, 40.76], [2.16, 4.6, 38.5], [2.16, 3.06, 36.26], [2.16, 4.61, 34.05], [2.16, 3.1, 31.82], [4.34, 6.14, 42.94], [4.34, 4.6, 40.76], [4.34, 6.15, 38.5], [4.34, 4.6, 36.27], [4.34, 6.15, 33.95], [4.34, 4.58, 31.88], [2.16, 1.52, 42.94], [2.16, 6.14, 40.76], [2.16, 1.52, 38.5], [2.16, 6.14, 36.25], [2.16, 1.51, 33.94], [2.17, 6.08, 31.67]], "relaxed_positions_A": [[4.35, 0.49, 8.27], [2.18, 1.73, 7.46], [2.18, 3.06, 9.79], [0.0, 4.61, 9.92], [4.36, 0.02, 12.08], [2.18, 1.57, 12.04], [2.18, 3.08, 14.24], [0.0, 4.62, 14.24], [0.0, 0.0, 16.42], [2.18, 1.54, 16.42], [2.18, 3.08, 18.6], [0.0, 4.62, 18.6], [0.0, 0.0, 20.78], [2.18, 1.54, 20.78], [2.18, 3.08, 22.96], [0.0, 4.62, 22.96], [4.36, 6.17, 25.13], [2.18, 1.54, 25.13], [2.17, 3.13, 27.25], [4.35, 4.66, 27.32], [4.35, 5.9, 29.67], [2.17, 1.67, 29.51], [4.34, 3.04, 42.98], [4.35, 1.5, 40.79], [4.35, 3.05, 38.54], [4.35, 1.52, 36.27], [4.35, 3.04, 34.04], [4.35, 1.57, 31.72], [2.17, 4.59, 42.98], [2.17, 3.04, 40.79], [2.17, 4.59, 38.54], [2.17, 3.03, 36.29], [2.17, 4.6, 34.07], [2.17, 3.08, 31.85], [4.34, 6.13, 42.98], [4.35, 4.58, 40.79], [4.35, 6.13, 38.54], [4.35, 4.6, 36.3], [4.35, 6.14, 33.99], [4.35, 4.57, 31.88], [2.17, 1.5, 42.98], [2.17, 6.13, 40.79], [2.17, 1.51, 38.54], [2.17, 6.12, 36.27], [2.17, 1.5, 34.0], [2.17, 6.07, 31.73]], "largest_force_eV_per_A": 0.051}, "notes_on_the_results": {"known_limit": "Against measurements of liquid metals on crystals with a gap, this method's works of separation did worse than predicting no change. They are those of ideal, clean faces, and can be many times the measured ones, above all on diamond, SiC and nitrides. Our DFT code often warns that a k-mesh, which is shifted off Γ, lacks the crystal's symmetry. For 107 bulk crystals with that warning, the HSE06 gaps were within 0.1 eV of VASP's. Its effect on the slabs is untested. "}, "run_times": ["structure search with the learned potential PET-MAD and D3 (46 atoms): 60 s on 16 vCPUs (Intel Xeon).", "r²SCAN+rVV10 potentials and edges of a bulk crystal in our DFT code (2 atoms): 8 s on 16 vCPUs (AMD EPYC).", "HSE06 band edges of a bulk crystal in our DFT code (2 atoms): 15 s on 16 vCPUs (AMD EPYC).", "r²SCAN+rVV10 relaxation of a slab in our DFT code, 3 runs (22 to 46 atoms): 18 to 162 s each on 16 vCPUs (AMD EPYC, Intel Xeon).", "r²SCAN+rVV10 single point of a slab in our DFT code, 3 runs (22 to 46 atoms): 21 to 79 s each on 16 vCPUs (AMD EPYC)."]}